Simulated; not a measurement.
{"film": "amorphous In–Zn oxide (In:Zn = 1:1)", "defect": "one F in place of an O", "series": "F atoms in place of O in amorphous In–Zn oxide (In:Zn = 1:1), from site to site", "method": "Plane-wave PAW DFT in our DFT code, at the one k-point (¼, ¼, ¼) and at the film's own fixed lattice. r²SCAN found the structures, with the middle of a smooth cutoff at 330 eV in the searches and then at 540 eV. HSE06, DD-PBE0 and HISS are single points at those structures, at 510 eV. DD-PBE0 has 1/ε∞ = 0.248 of exact exchange, by the film's calculated ε∞, and HISS is a double range-separated hybrid. An even number of electrons was relaxed without spin, and then tested for a lower magnetic state in r²SCAN, but not in the hybrids. \"HSE06, relaxed\" is no single point, but has each structure converged again in HSE06. At each charge DFT relaxed starting structures about the site. Where a first round of those gave a form of the wanted sort, with an even number of electrons, a learned potential proposed more. The lowest form of that sort was taken, which needn't be the lowest in the cell. Where hops were searched, it then settled, step by step, into any lower minimum that it reaches with its charge kept, either over less than 0.2 eV or, if that minimum is no hop away, by a way no higher than its lowest hop. The film wasn't annealed about it. At +1 it's the ion F⁻ at the chosen O's site, or within 2.5 Å of it. At −1, r²SCAN searched for a form that traps two further electrons on metals, of which one lies within 4.2 Å of that site or of the ion. Where there is none, or the level (+1/−1) lies over the conduction edge, it's a shallow donor as far as this search shows, and any such trap is at most metastable. Its starts had the ion at or beside its site, so that form and level are for an ion that has had no time to diffuse away. Parting into a neutral vacancy and a distant ion is often lower, and is estimated apart, where both were calculated. That adds the vacancy's formation energy to that of the added ion that is its cell's lowest in r²SCAN, with no interaction or barrier. Charge 0 wasn't searched, since all three traps of one electron that we tested gave it to the band in a larger cell. A hop moves the defect by over 1.5 Å, or changes which anions are bonded to each other. It keeps its charge all the way, and in r²SCAN has a barrier back of at least 0.15 eV. Ways on which the charge leaves for a band weren't aimed at, and don't count. A move of under 2.5 Å counts only if the ion both loses a metal and gains one. Changing places with an O was hardly searched. A hop may only cross the void that it's in, and leaving that can take several times as much, so the lowest doesn't show how mobile it is. Its hops were aimed at places between the film's atoms. Most leave its own site vacant, though an O may move in. Those by way of a second vacancy, which may be far lower, weren't searched. A hop's barrier is r²SCAN's highest saddle over the start, with no zero-point energy or correction for images. Where it has several, those within 0.1 eV of that one were tested too, and some lower ones, as where its prefactor is large. Its rate adds the waiting time over any of them that lengthens the wait by a quarter or more in some method. An untested one may still be the slowest. A rate is along that one way, and counts no time in any minimum but the start. A hop's end may fall further. A single hop may be undone, so these aren't the activation energies of diffusion. Climbing-image nudged elastic bands (NEBs) ran towards the likeliest neighbouring minima. A saddle was sought at each hump, and any that converged was relaxed down both sides, until saddles, or NEBs with no hump, joined the two ends, or a few rounds had run. The lowest hops found are given, with each sort of end in turn. Rates are from harmonic transition-state theory with quantum modes and no thermal expansion, times Skodje and Truhlar's tunnelling factor for a parabolic barrier. A prefactor is one saddle's rate divided by exp(−barrier/kT), so it includes the zero-point energy, which the barrier leaves out. Every method's rate has r²SCAN's prefactor, in which any other mode within 15 cm⁻¹ of zero counts as 15. The modes are the whole cell's, at the lower cutoff. Structures and charges are r²SCAN's. A way that was still unjoined after a few rounds of NEBs was dropped, unless those put it under every joined hop, in which case more were run. In, Ga and Zn count as bonded to O, F or N within 2.65, 2.35 and 2.5 Å, and to Cl within 0.35 more. Two anions are bonded within 2.1 Å, or 2.3 with Cl. A metal's count of O leaves out an added O₂. Its bond to O is broken or made if it passes that length by 0.15 Å on both sides.", "film's_making": "The film is modelled by 7 cubic, periodic and stoichiometric cells of 162 atoms, with no surface and no hydrogen of their own. A learned potential cooled each from a melt, at 10 K/ps from 1,900 to 700 K, at no pressure. 5 more of this film's cells were dropped for beginning to crystallise. r²SCAN relaxed the cells to zero pressure, though a cube keeps a shear stress of about 1 GPa, and aged them: it put a vacancy (neutral, and +2) or a proton at each O, or a hydride beside each metal atom, relaxed, undid that and relaxed again, and kept any form that was over 0.04 eV lower with no O–O or metal–metal bond. A wider search can still find lower ones. A sputtered or ALD film isn't made so, and its structure may differ.", "known_errors": "At 14 sites of seven such defects in two compositions, r²SCAN's search was repeated with about twice the starts and paths. Two, of F and Cl in an O's place, found lower starts and hadn't ended. Of the others' 14 lowest barriers, eight stayed within 0.05 eV, and six fell, by 3 to 23%, so a lower hop is often missed. Converged again in cells four times as large, in r²SCAN at the lower cutoff, 13 barriers moved by 0.06 eV (root mean square; 4% of their mean), and one of them by about 20%. Another, which moves 26 atoms, didn't converge there. At the same structures, 94 r²SCAN barriers, none of them O₂'s, differed in VASP by 0.05 eV (root mean square; 4% of their mean), and the oxide ion's by 9%. Against the RPA at the same structures, 131 barriers of F, Cl, N₂ and the oxide ion differed by 8% in r²SCAN, 4% in HSE06, 5% in DD-PBE0 and 14% in HISS (root mean squares, over their mean of 1.3 eV). These defects' prefactors weren't tested, and nor was the harmonic approximation.", "lab_check": "We know of no measured barrier or rate that is surely this defect's, so these values are unchecked.", "cell": {"atoms": "In36 Zn36 O90", "side_Å": 12.79, "film's_density_g/cm³": 6.32}, "site": "cell 5, site 97 (In2Zn2), an O that was chosen at random, apart from its cell's others", "charges": [{"charge": "+1", "start": {"it_is": "a fluoride ion", "its_anions": [{"atom": "F", "its_metals_(and_how_many_O_each_has)": "Zn at 2.07 Å (3 O), In at 2.21 Å (5 O), In at 2.65 Å (4 O)", "Bader_charge_e": -0.8}]}, "search": "18 relaxations at neighbouring places, 16 NEBs and 16 saddles, some of which may be the same", "hops": [{"hop": "F moves to another place", "its_move_Å": 4.75, "its_metals": {"kept": "none", "lost": "In2Zn", "gained": "InZn3"}, "from_its_site_at_the_start_and_the_end_Å": [0.2, 4.8], "an_O_ends_within_1_Å_of_where_it_was": false, "saddles_on_the_way": 1, "film's_change": {"furthest_move": "F by 4.75 Å", "move_over_0.5_Å": "1 F, 5 O, 1 In and 1 Zn", "bonds_broken": "2 In–O and 3 Zn–O", "bonds_made": "3 In–O and 4 Zn–O"}, "saddle": {"its_unstable_mode_moves_most": "F", "its_anions": [{"atom": "F", "its_metals_(and_how_many_O_each_has)": "In at 2.11 Å (5 O), Zn at 2.23 Å (4 O), In at 2.29 Å (4 O)", "Bader_charge_e": -0.81}], "atoms_within_3.5_Å_of_the_moving_F_xyz": "F 0.00 0.00 0.00; In -0.39 1.25 1.66; Zn 0.97 -1.72 1.03; In -0.15 -1.10 -2.00; O -0.61 -1.00 2.12; O 0.83 0.72 -2.15; O 1.56 -1.73 -0.86; Zn 2.39 0.19 -0.76; O -0.98 2.42 -0.08; O -1.80 -1.99 -1.15; In 0.80 2.70 -1.33; O 2.25 2.17 0.22; In -1.73 -2.46 1.04; O 1.33 1.09 2.89", "imaginary_wavenumber_cm⁻¹": 90}, "end": {"it_is": "a fluoride ion", "its_anions": [{"atom": "F", "its_metals_(and_how_many_O_each_has)": "Zn at 2.02 Å (4 O), In at 2.14 Å (5 O), Zn at 2.15 Å (4 O), Zn at 2.37 Å (4 O)", "Bader_charge_e": -0.81}]}, "end_over_the_start_eV": {"r²SCAN": 1.55, "HSE06": 1.58, "DD-PBE0": 1.58, "HISS": 1.74, "HSE06, relaxed": 1.59}, "barrier_eV": {"r²SCAN": 2.01, "HSE06": 2.03, "DD-PBE0": 2.03, "HISS": 2.23, "HSE06, relaxed": 2.02}, "barrier's_range_across_methods": {"eV": 0.22, "percent_of_their_mean": 11}, "zero-point_change_eV": -0.05, "rates": {"100 °C": {"prefactor_THz": 30.0, "log10_of_the_rate_per_second": {"r²SCAN": -13.7, "HSE06": -13.9, "DD-PBE0": -14.0, "HISS": -16.7, "HSE06, relaxed": -13.9}, "range_in_decades": 3.0}, "250 °C": {"prefactor_THz": 26.0, "log10_of_the_rate_per_second": {"r²SCAN": -6.0, "HSE06": -6.1, "DD-PBE0": -6.2, "HISS": -8.1, "HSE06, relaxed": -6.1}, "range_in_decades": 2.1}, "400 °C": {"prefactor_THz": 24.0, "log10_of_the_rate_per_second": {"r²SCAN": -1.7, "HSE06": -1.8, "DD-PBE0": -1.8, "HISS": -3.3, "HSE06, relaxed": -1.8}, "range_in_decades": 1.6}}}], "barriers_of_the_other_hops_that_were_found,_in_r²SCAN_at_the_lower_cutoff_eV": [2.1, 2.18, 2.46, 2.65, 3.12, 3.33]}], "note_on_the_runs": "A run of rough relaxations has up to four, with the time of all and the steps of the longest.", "run_times": ["rough r²SCAN relaxations of a search, in our DFT code, 5 runs (162 atoms): 491 to 1,778 s each on 4 vCPUs (AMD EPYC, Intel Xeon).", "rough r²SCAN bands, with their saddles and descents, in our DFT code, 16 runs (162 atoms): 427 to 9,081 s each on 4 vCPUs (AMD EPYC, Intel Xeon).", "r²SCAN saddle search and single point, in our DFT code (162 atoms): 232 s on 8 vCPUs (AMD EPYC).", "single points in HSE06, DD-PBE0, HISS, with the search for lower states, in our DFT code, 2 runs (162 atoms): 37 to 44 s each on one H100.", "HSE06 saddle search and single point, in our DFT code (162 atoms): 31 s on one H100.", "r²SCAN relaxation and single point, in our DFT code (162 atoms): 194 s on 8 vCPUs (AMD EPYC).", "HSE06 relaxation and single point, in our DFT code (162 atoms): 29 s on one H100.", "the whole cell's rough r²SCAN force constants, by finite differences, in our DFT code, 2 runs (162 atoms): 183 to 184 s each on one H100."]}